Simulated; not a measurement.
{"material": "P-3m1 MgO₂H₂(0001) on Pn-3m Cu₂O(111)", "family": "junctions of semiconductors and insulators", "design": {"substrate": "Cu2O", "film": "MgO2H2", "fit": 1}, "method": "One abrupt interface between two stoichiometric slabs in vacuum, at 0 K, with the film strained to the substrate. Indices are on the axes of each space group's standard setting. Each crystal was relaxed beforehand in r²SCAN+rVV10 in VASP. The learned potential PET-MAD ranked its faces and endings, and with D3 chose the arrangement, and but for magnetic metals and some other magnets set the film's thinning and inner displacements and each slab's far face, which DFT holds as they are. r²SCAN+rVV10 in our DFT code (PAW, 480 eV, dipole correction) relaxed up to 6 Å on each side of the interface, and the same atoms of each slab alone, for up to three pairs of endings. The values are those of the pair with the highest work of separation less the cost of its two cuts, which is the potential's less what the bare slabs gain in DFT. Band edges are those of the unstrained bulk crystals in HSE06, plus any spin–orbit shift from r²SCAN in VASP, lined up by the atoms' potentials in each slab's middle, and followed to the interface along any field there.", "check_against_measurements": {"summary": "The valence offsets were compared with published measurements on 103 pairs, whatever face was measured, and the conduction offsets on 40, many of them derived from measured gaps. They were 0.91 and 0.93 eV off (root mean square). Half of the valence offsets were within 0.38 eV, but 19 missed by over 1 eV, and the worst by 3.9 eV. Sorted afterwards, those with a face that is said to be made neutral by a partly filled plane, or with a warning of a field, did no better than predicting no change, and those with a gap of over 6 eV were about 1.2 eV off. The work and the dipole are unchecked. About a fifth of the library was added after this comparison: most of its magnets, ordered alloys and semimetals, every crystal of over 24 atoms, and those with Pr, Nd or a noble gas.", "properties": {"valence offset": {"bar": "missed, with a mean error in a change of 0.92 eV, against a bar of 0.35 and 1.76 for predicting no change", "least_change_taken_as_resolved": "0.95 eV"}, "conduction offset": {"bar": "missed, with a mean error in a change of 0.70 eV, against a bar of 0.35 and 1.42 for predicting no change", "least_change_taken_as_resolved": "0.95 eV"}}}, "warnings": ["Nothing tests how far the two crystals would react in time, or whether this interface could be grown. Other faces, endings or oxygen contents can give very different values."], "caution": "Some of these results are doubtful; see the notes after them.", "substrate": {"formula": "Cu2O", "space_group": "Pn-3m", "lattice_lengths_A": [4.24, 4.24, 4.24], "face": "(111)", "cells_in_the_ending": 1, "outer_planes_before_relaxing": "O, Cu₄ at 0.6 Å, O at 1.2 Å, O at 2.4 Å", "on_the_relaxed_bare_face": "each element's outermost atom lies at a depth of 0.0 Å for O and 0.6 Å for Cu", "hse06_gap_eV": 1.95, "r2scan_rvv10_gap_without_spin_orbit_coupling_eV": 0.79, "spin_orbit_coupling_included": true, "bare_ionisation_energy_eV": 5.74, "bare_electron_affinity_eV": 3.79}, "film": {"formula": "MgO2H2", "space_group": "P-3m1", "lattice_lengths_A": [3.12, 3.12, 4.574], "face": "(0001)", "cells_in_the_ending": 1, "outer_planes_before_relaxing": "H, O at 1.0 Å, Mg at 2.0 Å", "on_the_relaxed_bare_face": "each element's outermost atom lies at a depth of 0.0 Å for H, 1.0 Å for O and 2.0 Å for Mg", "note": "The lattice lengths are the unstrained crystal's, and the bare levels the strained film's.", "hse06_gap_eV": 6.54, "r2scan_rvv10_gap_without_spin_orbit_coupling_eV": 5.34, "spin_orbit_coupling_included": false, "bare_ionisation_energy_eV": 5.36, "bare_electron_affinity_eV": -1.18}, "fit": "4 cells of MgO₂H₂(0001) on 1 of Cu₂O(111), with [2-1-10] along [10-1], in 31.1 Å² and 134 atoms; the film is strained by −3.9% and −3.9% in the plane and +1.5% along its normal", "values": {"valence_offset_eV": -2.91, "conduction_offset_eV": 1.68, "work_of_separation_J_per_m2": 0.7, "shortest_distance_across_A": 1.8, "interface_dipole_eV": -3.29, "alignment": "straddling (type I), with the lower conduction edge in Cu₂O and the higher valence edge in Cu₂O"}, "standard_errors": {}, "definitions": {"valence_offset_eV": "The film's valence edge less the substrate's.", "conduction_offset_eV": "The film's conduction edge less the substrate's.", "work_of_separation_J_per_m2": "The energy to part the interface into two relaxed slabs, with the film still strained.", "shortest_distance_across_A": "The shortest distance between an atom of the substrate and one of the film.", "interface_dipole_eV": "How far joining raises the film's levels against the substrate's, from where a common vacuum level puts them."}, "search": ["the learned potential PET-MAD, with D3's dispersion, relaxed 32 placings, and has a work of separation of 0.71 J/m² for this one", "Cu₂O ends, before relaxing and in one cell of its face, in O, Cu₄ at 0.6 Å, O at 1.2 Å, O at 2.4 Å", "MgO₂H₂ ends, before relaxing and in one cell of its face, in H, O at 1.0 Å, Mg at 2.0 Å"], "other_endings": [], "bonding": "shortest distance across 1.80 Å (H–O, the film's atom first); contacts within 1.17 times their covalent radii and 0.7 Å of both atoms' shortest: O–Cu 3.2 per nm² at 1.98 Å", "structure": {"cell_A": [[5.996, 0.0, 0.0], [-2.998, 5.193, 0.0], [0.0, 0.0, 53.76]], "symbols": "O Cu Cu Cu Cu O O Cu Cu Cu Cu O O Cu Cu Cu Cu O O Cu Cu Cu Cu O O Cu Cu Cu Cu O O Cu Cu Cu Cu O O Cu Cu Cu Cu O O Cu Cu Cu Cu O O Cu Cu Cu Cu O H O Mg O H H O Mg O H H O Mg O H H O Mg O H H O Mg O H H O Mg O H H O Mg O H H O Mg O H H O Mg O H H O Mg O H H O Mg O H H O Mg O H H O Mg O H H O Mg O H H O Mg O H H O Mg O H", "substrate_atoms": 54, "positions_from_the_learned_potential_A": [[3.0, 1.24, 6.97], [0.07, 2.38, 7.86], [4.49, 0.47, 7.64], [1.52, 0.44, 7.63], [2.97, 2.92, 7.64], [3.0, 4.71, 8.13], [-0.02, 3.45, 9.42], [3.0, 4.97, 9.97], [1.47, 2.62, 10.09], [-1.5, 2.6, 10.09], [-0.01, 5.18, 10.0], [2.99, 1.71, 10.61], [0.0, 0.0, 11.8], [3.0, 1.73, 12.42], [-1.5, 4.33, 12.42], [1.5, 4.33, 12.42], [-0.0, 1.73, 12.42], [-0.0, 3.46, 13.03], [3.0, 1.73, 14.25], [-0.0, 3.46, 14.86], [4.5, 0.87, 14.86], [1.5, 0.87, 14.86], [3.0, 3.46, 14.86], [0.0, 0.0, 15.48], [0.0, 3.46, 16.7], [0.0, 0.0, 17.31], [1.5, 2.6, 17.31], [-1.5, 2.6, 17.31], [3.0, -0.0, 17.31], [3.0, 1.73, 17.92], [0.0, 0.0, 19.15], [3.0, 1.73, 19.76], [-1.5, 4.33, 19.76], [1.5, 4.33, 19.76], [0.0, 1.73, 19.76], [0.0, 3.46, 20.37], [3.0, 1.73, 21.6], [0.0, 3.46, 22.21], [4.5, 0.87, 22.21], [1.5, 0.87, 22.21], [3.0, 3.46, 22.21], [6.0, 0.0, 22.78], [-0.0, 3.47, 24.03], [-0.0, 0.01, 24.6], [1.53, 2.59, 24.66], [4.48, 2.59, 24.68], [3.0, 0.03, 24.67], [3.0, 1.74, 25.43], [5.98, 0.02, 26.43], [2.69, 1.92, 27.31], [-1.46, 4.31, 26.74], [1.43, 4.29, 26.72], [0.01, 1.83, 26.72], [-0.02, 3.49, 27.46], [0.43, 1.49, 46.79], [0.41, 1.5, 45.83], [0.41, 3.23, 44.78], [1.91, 2.36, 43.7], [1.91, 2.37, 42.75], [0.41, 1.5, 42.11], [0.41, 1.5, 41.15], [0.41, 3.23, 40.08], [1.91, 2.36, 39.01], [1.91, 2.36, 38.05], [0.41, 1.5, 37.47], [0.41, 1.5, 36.51], [0.41, 3.23, 35.44], [1.91, 2.36, 34.37], [2.12, 2.31, 33.44], [0.68, 1.5, 32.72], [0.47, 1.49, 31.79], [0.31, 3.29, 30.99], [2.19, 2.21, 29.2], [1.38, 2.68, 28.93], [3.42, 1.49, 46.79], [3.41, 1.5, 45.83], [3.41, 3.23, 44.78], [-1.08, 2.36, 43.7], [-1.09, 2.37, 42.75], [3.41, 1.5, 42.11], [3.41, 1.5, 41.15], [3.41, 3.23, 40.08], [-1.09, 2.36, 39.01], [-1.09, 2.36, 38.05], [3.41, 1.5, 37.47], [3.41, 1.5, 36.51], [3.41, 3.23, 35.44], [-1.09, 2.36, 34.37], [-1.01, 2.42, 33.42], [3.52, 1.41, 32.66], [3.41, 1.5, 31.71], [3.44, 3.22, 30.63], [-0.96, 2.38, 29.76], [-0.83, 2.64, 28.84], [-1.07, 4.09, 46.79], [-1.08, 4.09, 45.83], [1.91, 0.63, 44.78], [0.42, 4.96, 43.7], [0.41, 4.96, 42.75], [-1.09, 4.09, 42.11], [-1.09, 4.09, 41.15], [1.91, 0.63, 40.08], [0.41, 4.96, 39.01], [0.41, 4.96, 38.05], [-1.09, 4.09, 37.47], [-1.09, 4.09, 36.51], [1.91, 0.63, 35.44], [0.41, 4.96, 34.37], [0.33, 4.84, 33.42], [-1.41, 4.23, 32.82], [-1.17, 4.15, 31.9], [1.94, 0.62, 30.62], [0.46, 4.85, 29.76], [0.3, 4.59, 28.84], [1.93, 4.09, 46.79], [1.91, 4.09, 45.83], [4.91, 0.63, 44.78], [-2.58, 4.96, 43.7], [-2.58, 4.96, 42.75], [1.91, 4.09, 42.11], [1.91, 4.09, 41.15], [4.91, 0.63, 40.08], [-2.59, 4.96, 39.01], [-2.59, 4.96, 38.05], [1.91, 4.09, 37.47], [1.91, 4.09, 36.51], [4.91, 0.63, 35.44], [-2.59, 4.96, 34.37], [-2.78, 5.14, 33.45], [2.04, 3.98, 32.73], [1.95, 4.06, 31.78], [4.95, 0.61, 30.68], [-2.56, 4.95, 29.64], [-2.65, 5.0, 28.69]], "relaxed_positions_A": [[3.0, 1.24, 6.97], [0.07, 2.38, 7.86], [4.49, 0.47, 7.64], [1.52, 0.44, 7.63], [2.97, 2.92, 7.64], [3.0, 4.71, 8.13], [-0.02, 3.45, 9.42], [3.0, 4.97, 9.97], [1.47, 2.62, 10.09], [-1.5, 2.6, 10.09], [-0.01, 5.18, 10.0], [2.99, 1.71, 10.61], [0.0, 0.0, 11.8], [3.0, 1.73, 12.42], [-1.5, 4.33, 12.42], [1.5, 4.33, 12.42], [0.0, 1.73, 12.42], [0.0, 3.46, 13.03], [3.0, 1.73, 14.25], [0.0, 3.46, 14.86], [4.5, 0.87, 14.86], [1.5, 0.87, 14.86], [3.0, 3.46, 14.86], [0.0, 0.0, 15.48], [0.0, 3.46, 16.7], [0.0, 0.0, 17.31], [1.5, 2.6, 17.31], [-1.5, 2.6, 17.31], [3.0, 0.0, 17.31], [3.0, 1.73, 17.92], [0.0, 0.0, 19.15], [3.0, 1.73, 19.76], [-1.5, 4.33, 19.76], [1.5, 4.33, 19.76], [0.0, 1.73, 19.76], [0.0, 3.46, 20.37], [3.0, 1.73, 21.6], [0.0, 3.46, 22.21], [4.5, 0.87, 22.21], [1.5, 0.87, 22.21], [3.0, 3.46, 22.21], [6.0, 0.0, 22.78], [0.0, 3.47, 24.03], [-0.0, 0.01, 24.6], [1.54, 2.58, 24.65], [4.47, 2.59, 24.67], [3.0, 0.04, 24.67], [3.01, 1.73, 25.45], [5.99, 0.01, 26.43], [2.7, 1.91, 27.32], [-1.45, 4.31, 26.75], [1.44, 4.29, 26.73], [0.01, 1.81, 26.74], [-0.01, 3.48, 27.47], [0.42, 1.5, 46.79], [0.41, 1.5, 45.84], [0.41, 3.23, 44.78], [1.91, 2.37, 43.71], [1.91, 2.37, 42.75], [0.41, 1.5, 42.12], [0.41, 1.5, 41.16], [0.41, 3.23, 40.09], [1.91, 2.37, 39.02], [1.91, 2.37, 38.06], [0.41, 1.5, 37.48], [0.41, 1.5, 36.51], [0.41, 3.23, 35.44], [1.91, 2.37, 34.38], [2.1, 2.32, 33.44], [0.68, 1.5, 32.73], [0.47, 1.49, 31.8], [0.32, 3.29, 30.99], [2.18, 2.22, 29.21], [1.37, 2.68, 28.92], [3.42, 1.5, 46.79], [3.41, 1.5, 45.84], [3.41, 3.23, 44.78], [-1.09, 2.37, 43.71], [-1.09, 2.37, 42.75], [3.41, 1.5, 42.12], [3.41, 1.5, 41.16], [3.41, 3.23, 40.09], [-1.09, 2.37, 39.02], [-1.09, 2.37, 38.06], [3.41, 1.5, 37.48], [3.41, 1.5, 36.51], [3.41, 3.23, 35.44], [-1.09, 2.37, 34.38], [-1.01, 2.43, 33.42], [3.5, 1.42, 32.67], [3.41, 1.5, 31.72], [3.43, 3.22, 30.63], [-0.96, 2.38, 29.76], [-0.83, 2.63, 28.84], [-1.08, 4.09, 46.79], [-1.09, 4.1, 45.84], [1.91, 0.63, 44.78], [0.41, 4.96, 43.71], [0.41, 4.97, 42.75], [-1.09, 4.1, 42.12], [-1.09, 4.1, 41.16], [1.91, 0.64, 40.09], [0.41, 4.96, 39.02], [0.41, 4.96, 38.06], [-1.09, 4.1, 37.48], [-1.09, 4.1, 36.51], [1.91, 0.64, 35.44], [0.41, 4.96, 34.38], [0.33, 4.84, 33.43], [-1.41, 4.24, 32.82], [-1.17, 4.15, 31.89], [1.94, 0.63, 30.62], [0.46, 4.85, 29.76], [0.3, 4.6, 28.84], [1.92, 4.09, 46.79], [1.91, 4.1, 45.84], [4.91, 0.63, 44.78], [-2.59, 4.96, 43.71], [-2.59, 4.97, 42.75], [1.91, 4.1, 42.12], [1.91, 4.1, 41.16], [4.91, 0.64, 40.09], [-2.59, 4.96, 39.02], [-2.59, 4.96, 38.06], [1.91, 4.1, 37.48], [1.91, 4.1, 36.51], [4.91, 0.64, 35.44], [-2.59, 4.96, 34.38], [-2.79, 5.14, 33.45], [2.05, 3.97, 32.74], [1.95, 4.06, 31.79], [4.94, 0.62, 30.68], [-2.56, 4.95, 29.64], [-2.65, 5.0, 28.68]], "largest_force_eV_per_A": 0.026}, "notes_on_the_results": {"warnings": ["In the slab of MgO₂H₂, the elements' potentials have shifted from the bulk's by amounts that differ by 0.28 eV, and their mean places its edges.", "Alone, the slab of Cu₂O has rearranged, moving an atom of Cu by 1.2 Å. Its bare levels are that slab's, and the work is measured against it."]}, "run_times": ["structure search with the learned potential PET-MAD and D3 (134 atoms): 535 s on 16 vCPUs (AMD EPYC).", "r²SCAN+rVV10 potentials and edges of a bulk crystal in our DFT code, 2 runs (5 to 6 atoms): 3 to 6 s each on 16 vCPUs (AMD EPYC).", "HSE06 band edges of a bulk crystal in our DFT code, 2 runs (5 to 6 atoms): 7 to 9 s each on 16 vCPUs (AMD EPYC).", "r²SCAN+rVV10 relaxation of a slab in our DFT code, 3 runs (54 to 134 atoms): 38 to 269 s each on 16 vCPUs (AMD EPYC).", "r²SCAN+rVV10 single point of a slab in our DFT code, 3 runs (54 to 134 atoms): 16 to 244 s each on 16 vCPUs (AMD EPYC, Intel Xeon)."]}